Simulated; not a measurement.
{"material": "Fm-3m Ni(111) on R-3m GaGeTe(0001)", "family": "metals on semiconductors and insulators", "design": {"substrate": "GaGeTe", "film": "Ni", "fit": 1}, "method": "One abrupt interface between two stoichiometric slabs in vacuum, at 0 K, with the film strained to the substrate. Indices are on the axes of each space group's standard setting. Each crystal was relaxed beforehand in r²SCAN+rVV10 in VASP. The learned potential PET-MAD ranked its faces and endings, and with D3 chose the arrangement, and but for magnetic metals and some other magnets set the film's thinning and inner displacements and each slab's far face, which DFT holds as they are. r²SCAN+rVV10 in our DFT code (PAW, 480 eV, dipole correction) relaxed up to 6 Å on each side of the interface, and the same atoms of each slab alone, for up to three pairs of endings. The values are those of the pair with the highest work of separation less the cost of its two cuts, which is the potential's less what the bare slabs gain in DFT. Band edges are those of the unstrained bulk crystals in HSE06, plus any spin–orbit shift from r²SCAN in VASP, lined up by the atoms' potentials in each slab's middle, and followed to the interface along any field there.", "check_against_measurements": {"summary": "The barriers were compared with published measurements on 249 pairs, whatever face was measured and with a pair's two barriers related by its measured gap, and were 0.45 eV off for electrons and 0.53 for holes (root mean square), with the largest misses on wide gaps. Their differences between two substrates under one metal beat predicting none, though for electrons only narrowly without the gaps of over 5 eV, but those between two metals on one substrate didn't: they were 0.44 eV off against 0.38, though 70% of those measured at 0.2 eV or more had the right sign. The works were compared with those of 62 pairs, mostly from liquid drops on ceramics or glass and then raised by 28% (the median by which the solid metals' calculated surface energies exceed their liquids' measured surface tensions), and were 0.76 J/m² too high on average, most of all on nitrides, SiC and diamond, and their differences were worse than predicting none (1.04 against 0.54 J/m²). The dipole is unchecked. Where two metals' barriers were calculated to differ by 0.65 eV or more, the measured difference was typically a third of that, so a ranking of metals is the calculation's, and may not hold in real contacts. The 25 electron barriers that were calculated at 0.6 eV or less, with 1.5 eV or more for holes, were 0.5 eV too low on average. About a fifth of the library was added after this comparison: most of its magnets, ordered alloys and semimetals, every crystal of over 24 atoms, and those with Pr, Nd or a noble gas. Eleven electron barriers with those metals, seven of them Cr's, were then 0.77 eV off, or 0.43 without Cr on BN, which was 2.2 eV too low. Three more were stopped unfinished.", "properties": {"electron barrier": {"bar": "missed, with an error in a change of substrate of 0.63 eV, against a bar of 0.40 and 1.31 for predicting no change", "least_change_taken_as_resolved": "0.65 eV"}, "hole barrier": {"bar": "missed, with an error in a change of substrate of 0.80 eV, against a bar of 0.40 and 1.71 for predicting no change", "least_change_taken_as_resolved": "0.8 eV"}}, "failed": {"a barrier's change between two metals on one substrate": "an error of 0.44 eV, against a bar of 0.40 and 0.38 for predicting no change", "work of separation": "an error in a change of 1.04 J/m², against a bar of 0.45 and 0.54 for predicting no change"}}, "known_limit": "Against measurements of liquid metals on crystals with a gap, this method's works of separation did worse than predicting no change. They are those of ideal, clean faces, and can be many times the measured ones, above all on diamond, SiC and nitrides. Our DFT code often warns that a k-mesh, which is shifted off Γ, lacks the crystal's symmetry. For 107 bulk crystals with that warning, the HSE06 gaps were within 0.1 eV of VASP's. Its effect on the slabs is untested.", "warnings": ["Spin–orbit coupling may close or invert GaGeTe's gap, which these edges don't allow for, so they may be out by a few tenths of an eV.", "Nothing tests how far the two crystals would react in time, or whether this interface could be grown. Other faces, endings or oxygen contents can give very different values."], "substrate": {"formula": "GaGeTe", "space_group": "R-3m", "lattice_lengths_A": [4.054, 4.054, 35.182], "face": "(0001)", "cells_in_the_ending": 1, "outer_planes_before_relaxing": "Te, Ga at 1.3 Å", "on_the_relaxed_bare_face": "each element's outermost atom lies at a depth of 0.0 Å for Te, 1.3 Å for Ga and 3.7 Å for Ge", "hse06_gap_eV": 0.8, "r2scan_rvv10_gap_without_spin_orbit_coupling_eV": 0.51, "spin_orbit_coupling_included": true, "bare_ionisation_energy_eV": 4.62, "bare_electron_affinity_eV": 3.82}, "film": {"formula": "Ni", "space_group": "Fm-3m", "lattice_lengths_A": [3.469, 3.469, 3.469], "face": "(111)", "cells_in_the_ending": 1, "outer_planes_before_relaxing": "Ni, Ni at 2.0 Å", "note": "The lattice lengths are the unstrained crystal's, and the bare levels the strained film's.", "bare_work_function_eV": 5.18}, "fit": "3 cells of Ni(111) on 1 of GaGeTe(0001), with [11-2] along [1-210], in 14.2 Å² and 30 atoms; the film is strained by −4.6% and −4.6% in the plane and +5.0% along its normal", "values": {"electron_barrier_eV": 0.44, "hole_barrier_eV": 0.37, "work_of_separation_J_per_m2": 1.07, "shortest_distance_across_A": 2.64, "interface_dipole_eV": 0.93}, "standard_errors": {}, "definitions": {"electron_barrier_eV": "The substrate's conduction edge less the Fermi level.", "hole_barrier_eV": "The Fermi level less the substrate's valence edge.", "work_of_separation_J_per_m2": "The energy to part the interface into two relaxed slabs, with the film still strained.", "shortest_distance_across_A": "The shortest distance between an atom of the substrate and one of the film.", "interface_dipole_eV": "How far joining raises the film's levels against the substrate's, from where a common vacuum level puts them."}, "search": ["the learned potential PET-MAD, with D3's dispersion, relaxed 32 placings, and has a work of separation of 1.36 J/m² for this one", "GaGeTe ends, before relaxing and in one cell of its face, in Te, Ga at 1.3 Å", "in the search, ferromagnetic Ni kept its bulk's structure throughout"], "other_endings": [], "bonding": "shortest distance across 2.64 Å (Ni–Te, the film's atom first); contacts within 1.17 times their covalent radii and 0.7 Å of both atoms' shortest: Ni–Te 21.1 per nm² at 2.64–2.66 Å", "structure": {"cell_A": [[4.054, 0.0, 0.0], [-2.027, 3.511, 0.0], [0.0, 0.0, 46.08]], "symbols": "Te Ga Ge Ge Ga Te Te Ga Ge Ge Ga Te Ni Ni Ni Ni Ni Ni Ni Ni Ni Ni Ni Ni Ni Ni Ni Ni Ni Ni", "substrate_atoms": 12, "positions_from_the_learned_potential_A": [[0.01, 0.0, 6.64], [2.03, 1.17, 7.9], [2.03, 1.17, 10.32], [0.0, 2.34, 11.14], [-0.0, 2.34, 13.56], [2.03, 3.51, 14.82], [0.0, 2.34, 18.39], [2.03, 3.51, 19.65], [2.03, 3.51, 22.07], [2.03, 1.17, 22.89], [2.03, 1.18, 25.33], [0.0, 2.35, 26.67], [0.03, 0.02, 39.44], [-1.32, 2.36, 37.33], [1.38, 0.02, 35.23], [0.03, 0.02, 33.12], [-1.32, 2.36, 31.02], [1.38, 0.02, 28.92], [2.05, 1.19, 39.44], [2.73, 0.02, 37.33], [-0.65, 1.19, 35.23], [2.05, 1.19, 33.12], [2.73, 0.02, 31.02], [-0.65, 1.19, 28.92], [0.03, 2.36, 39.44], [0.7, 1.19, 37.33], [1.38, 2.36, 35.23], [0.03, 2.36, 33.12], [0.7, 1.19, 31.02], [1.38, 2.36, 28.92]], "relaxed_positions_A": [[0.01, 0.0, 6.64], [2.03, 1.17, 7.9], [2.03, 1.17, 10.32], [0.0, 2.34, 11.14], [0.0, 2.34, 13.56], [2.03, 3.51, 14.82], [0.0, 2.34, 18.39], [2.03, 3.51, 19.65], [2.03, 3.51, 22.07], [2.03, 1.17, 22.87], [2.03, 1.18, 25.33], [0.01, 2.35, 26.69], [0.03, 0.02, 39.34], [-1.32, 2.36, 37.24], [1.38, 0.02, 35.14], [0.03, 0.02, 33.09], [-1.33, 2.36, 31.03], [1.38, 0.02, 28.97], [2.05, 1.19, 39.34], [2.73, 0.02, 37.24], [-0.65, 1.19, 35.14], [2.05, 1.19, 33.09], [2.73, 0.03, 31.02], [-0.64, 1.19, 28.97], [0.03, 2.36, 39.34], [0.7, 1.19, 37.24], [1.38, 2.36, 35.14], [0.03, 2.36, 33.07], [0.71, 1.18, 31.03], [1.38, 2.37, 28.98]], "largest_force_eV_per_A": 0.012}, "run_times": ["structure search with the learned potential PET-MAD and D3 (30 atoms): 66 s on 16 vCPUs (AMD EPYC).", "r²SCAN+rVV10 potentials and edges of a bulk crystal in our DFT code (6 atoms): 5 s on 16 vCPUs (AMD EPYC).", "HSE06 band edges of a bulk crystal in our DFT code (6 atoms): 15 s on 16 vCPUs (AMD EPYC).", "r²SCAN+rVV10 relaxation of a slab in our DFT code, 3 runs (12 to 30 atoms): 38 to 491 s each on 16 vCPUs (Intel Xeon).", "r²SCAN+rVV10 single point of a slab in our DFT code, 3 runs (12 to 30 atoms): 29 to 243 s each on 16 vCPUs (Intel Xeon)."]}